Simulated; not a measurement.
{"material": "P4mm BaTiO₃(110) on Pnma LaCrO₃(100)", "family": "junctions of semiconductors and insulators", "design": {"substrate": "LaCrO3", "film": "BaTiO3", "fit": 1}, "method": "One abrupt interface between two stoichiometric slabs in vacuum, at 0 K, with the film strained to the substrate. Indices are on the axes of each space group's standard setting. Each crystal was relaxed beforehand in r²SCAN+rVV10 in VASP. The learned potential PET-MAD ranked its faces and endings, and with D3 chose the arrangement, and but for magnetic metals and some other magnets set the film's thinning and inner displacements and each slab's far face, which DFT holds as they are. r²SCAN+rVV10 in our DFT code (PAW, 480 eV, dipole correction) relaxed up to 6 Å on each side of the interface, and the same atoms of each slab alone, for up to three pairs of endings. The values are those of the pair with the highest work of separation less the cost of its two cuts, which is the potential's less what the bare slabs gain in DFT. Band edges are those of the unstrained bulk crystals in HSE06, plus any spin–orbit shift from r²SCAN in VASP, lined up by the atoms' potentials in each slab's middle, and followed to the interface along any field there.", "check_against_measurements": {"summary": "The valence offsets were compared with published measurements on 103 pairs, whatever face was measured, and the conduction offsets on 40, many of them derived from measured gaps. They were 0.91 and 0.93 eV off (root mean square). Half of the valence offsets were within 0.38 eV, but 19 missed by over 1 eV, and the worst by 3.9 eV. Sorted afterwards, those with a face that is said to be made neutral by a partly filled plane, or with a warning of a field, did no better than predicting no change, and those with a gap of over 6 eV were about 1.2 eV off. The work and the dipole are unchecked. About a fifth of the library was added after this comparison: most of its magnets, ordered alloys and semimetals, every crystal of over 24 atoms, and those with Pr, Nd or a noble gas.", "properties": {"valence offset": {"bar": "missed, with a mean error in a change of 0.92 eV, against a bar of 0.35 and 1.76 for predicting no change", "least_change_taken_as_resolved": "0.95 eV"}, "conduction offset": {"bar": "missed, with a mean error in a change of 0.70 eV, against a bar of 0.35 and 1.42 for predicting no change", "least_change_taken_as_resolved": "0.95 eV"}}}, "warnings": ["HSE06 can miss a magnet's gap by over 1 eV. It makes those of iron(III)'s and chromium(III)'s oxides too wide, and those of manganese(II)'s compounds too narrow.", "Nothing tests how far the two crystals would react in time, or whether this interface could be grown. Other faces, endings or oxygen contents can give very different values."], "caution": "Some of these results are doubtful; see the notes after them.", "substrate": {"formula": "LaCrO3", "space_group": "Pnma", "lattice_lengths_A": [5.47, 7.74, 5.513], "face": "(100)", "cells_in_the_ending": 1, "outer_planes_before_relaxing": "O₂, La₂Cr₂O₂ at 1.2 Å, O₄ at 2.6 Å (the cut goes through a plane of O₄, and leaves it partly filled, with O₂)", "on_the_relaxed_bare_face": "each element's outermost atom lies at a depth of 0.0 Å for O, 0.9 Å for La and 1.0 Å for Cr", "space_group_note": "The group is that without the spins. The cell was relaxed in a magnetic order of lower symmetry.", "hse06_gap_eV": 4.41, "r2scan_rvv10_gap_without_spin_orbit_coupling_eV": 2.45, "spin_orbit_coupling_included": false, "bare_ionisation_energy_eV": 6.34, "bare_electron_affinity_eV": 1.93}, "film": {"formula": "BaTiO3", "space_group": "P4mm", "lattice_lengths_A": [3.976, 3.976, 4.038], "face": "(110)", "cells_in_the_ending": 1, "outer_planes_before_relaxing": "O, BaTiO at 1.4 Å, O₂ at 2.8 Å (the cut goes through a plane of O₂, and leaves it partly filled, with O)", "on_the_relaxed_bare_face": "each element's outermost atom lies at a depth of 0.0 Å for O, 1.1 Å for Ba and 1.3 Å for Ti", "note": "The lattice lengths are the unstrained crystal's, and the bare levels the strained film's.", "hse06_gap_eV": 3.28, "r2scan_rvv10_gap_without_spin_orbit_coupling_eV": 2.21, "spin_orbit_coupling_included": true, "bare_ionisation_energy_eV": 7.12, "bare_electron_affinity_eV": 3.83}, "fit": "2 cells of BaTiO₃(110) on 1 of LaCrO₃(100), with [1-10] along [001], in 42.7 Å² and 140 atoms; the film is strained by −2.0% and −4.2% in the plane and +2.6% along its normal", "values": {"valence_offset_eV": -0.78, "conduction_offset_eV": -1.9, "work_of_separation_J_per_m2": 3.31, "shortest_distance_across_A": 1.97, "interface_dipole_eV": -0.0, "alignment": "staggered (type II), with the lower conduction edge in BaTiO₃ and the higher valence edge in LaCrO₃"}, "standard_errors": {"work_of_separation_J_per_m2": 0.01, "valence_offset_eV": 0.04, "conduction_offset_eV": 0.04, "interface_dipole_eV": 0.1, "shortest_distance_across_A": 0.02}, "definitions": {"valence_offset_eV": "The film's valence edge less the substrate's.", "conduction_offset_eV": "The film's conduction edge less the substrate's.", "work_of_separation_J_per_m2": "The energy to part the interface into two relaxed slabs, with the film still strained.", "shortest_distance_across_A": "The shortest distance between an atom of the substrate and one of the film.", "interface_dipole_eV": "How far joining raises the film's levels against the substrate's, from where a common vacuum level puts them.", "standard_errors": "Rough allowances for tied endings, a field in a slab, charge in r²SCAN's bands or a semimetal's gap on the k-mesh. They aren't statistical, and leave out the method's own error."}, "search": ["the learned potential PET-MAD, with D3's dispersion, relaxed 32 placings of 2 pairs of endings, and has a work of separation of 3.10 J/m² for this one", "LaCrO₃ ends, before relaxing and in one cell of its face, in O₂, La₂Cr₂O₂ at 1.2 Å, O₄ at 2.6 Å (the cut goes through a plane of O₄, and leaves it partly filled, with O₂)", "BaTiO₃ ends, before relaxing and in one cell of its face, in O, BaTiO at 1.4 Å, O₂ at 2.8 Å (the cut goes through a plane of O₂, and leaves it partly filled, with O)", "the potential has no spin, and was given Ga in place of Cr"], "other_endings": ["in the same DFT with LaCrO₃ ending in O₂, La₂Cr₂O₂ at 1.5 Å, O₄ at 2.9 Å (the cut goes through a plane of O₄, and leaves it partly filled, with O₂), which ranks 0.04 J/m² behind: valence offset −0.85 eV, conduction offset −1.98 eV, dipole −0.20 eV and work of separation 3.30 J/m², with a bare ionisation energy of 6.46 eV for LaCrO₃ and Ti–O nearest across (its joined cell's furthest atom, of O, moved 2.68 Å; less sure, for a field in a slab and a rearranged joined cell)", "another pair of endings ties with the first, in this ranking or in the potential's alone, so its values could have come first"], "bonding": "shortest distance across 1.97 Å (O–Cr, the film's atom first); contacts within 1.17 times their covalent radii and 0.7 Å of both atoms' shortest: O–Cr 4.7 per nm² at 1.97 Å, Ti–O 4.7 per nm² at 1.99 Å, O–La 9.4 per nm² at 2.67–2.80 Å, Ba–O 4.7 per nm² at 2.87–2.89 Å", "magnetism": ["bulk LaCrO₃ is antiferromagnetic, with 2.7 µB on Cr, which came lowest from 4 collinear starts in VASP's r²SCAN before it was relaxed, by 28 meV for each magnetic atom; longer and non-collinear orders weren't tried, and the real crystal's may differ", "in our DFT code's spheres, which differ from VASP's, its magnetic atoms nearest the interface have 2.3 µB on Cr, against 2.2 µB on Cr at the bare face; inside the slab they have 2.3 µB on Cr", "LaCrO₃'s cells are counted as magnetic ones, and its slab's moments needn't cancel", "LaCrO₃'s edges leave out spin–orbit coupling", "with spins started as in the bulk, the joined cell has 0.0 µB, and its parts 0.0"], "moments_of_the_structures_atoms_bohr_magnetons": [-0.04, 0.04, -0.0, 0.0, 2.24, -2.24, 0.0, -0.0, -0.01, 0.0, -0.0, -0.0, 0.0, 0.0, -2.3, 2.3, -0.0, 0.0, 0.0, -0.0, -0.01, 0.01, -0.0, -0.0, 2.32, -2.32, 0.0, -0.0, -0.0, 0.0, 0.0, -0.0, -0.0, 0.0, -2.32, 2.32, -0.0, -0.0, 0.0, -0.0, 0.0, 0.0, -0.0, -0.0, 2.31, -2.31, 0.0, -0.0, 0.0, -0.0, 0.0, -0.0, -0.0, -0.0, -2.3, 2.3, -0.0, 0.0, 0.0, -0.0, 0.0, -0.0, 0.0, 0.0, 2.28, -2.28, -0.0, -0.0, -0.01, 0.01, 0.0, 0.0, -0.0, -0.0, -0.0, 0.0, -0.0, -0.0, 0.0, 0.0, 0.0, 0.0, 0.0, 0.0, 0.0, 0.0, 0.0, 0.0, 0.0, 0.0, 0.0, 0.0, 0.0, -0.0, 0.0, 0.0, 0.0, 0.0, 0.0, -0.0, -0.0, -0.0, 0.02, -0.0, 0.01, -0.0, -0.0, 0.0, -0.0, 0.0, -0.0, 0.0, -0.0, 0.0, -0.0, -0.0, 0.0, -0.0, 0.0, -0.0, -0.0, -0.0, -0.0, 0.0, -0.0, -0.0, -0.0, -0.0, 0.0, -0.0, -0.0, -0.0, -0.0, -0.0, 0.0, 0.0, 0.0, -0.02, 0.0, -0.01], "structure": {"cell_A": [[5.513, 0.0, 0.0], [0.0, 7.74, 0.0], [0.0, 0.0, 51.84]], "symbols": "O O La O Cr Cr O La O O O O La O Cr Cr O La O O O O La O Cr Cr O La O O O O La O Cr Cr O La O O O O La O Cr Cr O La O O O O La O Cr Cr O La O O O O La O Cr Cr O La O O O Ba Ti O O O Ba Ti O O O Ba Ti O O O Ba Ti O O O Ba Ti O O O Ba Ti O O O Ba Ti O O O Ba Ti O O O Ba Ti O O O Ba Ti O O O Ba Ti O O O Ba Ti O O O Ba Ti O O O Ba Ti O O", "substrate_atoms": 70, "positions_from_the_learned_potential_A": [[3.78, 0.08, 6.57], [3.78, 3.79, 6.57], [2.92, 5.81, 7.43], [0.41, 1.94, 7.41], [5.37, 3.8, 7.61], [5.37, 0.08, 7.61], [5.37, 5.8, 7.59], [2.81, 1.94, 7.63], [1.53, 7.53, 8.68], [1.53, 4.08, 8.69], [4.35, 0.26, 9.2], [4.34, 3.6, 9.2], [0.09, 5.8, 10.14], [2.4, 1.93, 10.29], [2.76, 3.86, 10.29], [2.76, 0.01, 10.29], [3.11, 5.8, 10.27], [0.0, 1.93, 10.48], [1.26, 7.45, 11.55], [1.26, 4.16, 11.55], [4.0, 0.29, 11.83], [4.0, 3.58, 11.83], [2.73, 5.8, 12.95], [0.38, 1.94, 13.02], [0.0, 3.87, 13.07], [0.0, 0.0, 13.07], [5.13, 5.8, 13.11], [2.78, 1.94, 13.18], [1.51, 7.45, 14.3], [1.51, 4.16, 14.3], [4.27, 0.29, 14.56], [4.27, 3.58, 14.56], [0.03, 5.8, 15.69], [2.37, 1.94, 15.76], [2.76, 3.87, 15.8], [2.76, 0.0, 15.8], [3.14, 5.8, 15.84], [5.49, 1.94, 15.91], [1.25, 7.45, 17.04], [1.25, 4.16, 17.04], [4.0, 0.29, 17.3], [4.0, 3.58, 17.3], [2.73, 5.8, 18.42], [0.38, 1.94, 18.49], [0.0, 3.87, 18.54], [0.0, 0.0, 18.54], [5.13, 5.8, 18.58], [2.78, 1.94, 18.65], [1.49, 7.45, 19.79], [1.49, 4.15, 19.79], [4.25, 0.28, 20.01], [4.25, 3.59, 20.01], [0.04, 5.8, 21.22], [2.39, 1.93, 21.23], [2.77, 3.88, 21.27], [2.77, 7.73, 21.27], [3.13, 5.8, 21.32], [5.48, 1.93, 21.37], [1.31, 7.49, 22.56], [1.31, 4.12, 22.56], [4.04, 0.28, 22.72], [4.04, 3.59, 22.72], [2.75, 5.8, 23.97], [0.29, 1.94, 23.93], [5.51, 3.88, 24.0], [5.51, 7.73, 24.0], [5.19, 5.81, 23.91], [2.74, 1.93, 24.04], [1.46, 7.62, 25.32], [1.46, 3.99, 25.32], [4.16, 3.87, 45.27], [0.01, 1.93, 44.21], [2.97, 3.87, 43.99], [2.6, 5.8, 44.11], [1.29, 3.87, 42.65], [4.1, 3.86, 42.59], [2.78, 1.93, 41.15], [0.12, 3.87, 41.21], [5.47, 5.8, 41.2], [4.1, 3.86, 39.72], [1.34, 3.86, 39.78], [0.03, 1.94, 38.3], [2.86, 3.88, 38.3], [2.7, 5.8, 38.3], [1.34, 3.86, 36.83], [4.1, 3.86, 36.89], [2.79, 1.94, 35.41], [0.11, 3.88, 35.41], [5.46, 5.8, 35.42], [4.1, 3.86, 33.94], [1.34, 3.86, 34.01], [0.03, 1.94, 32.53], [2.86, 3.88, 32.53], [2.7, 5.8, 32.53], [1.35, 3.87, 31.06], [4.11, 3.87, 31.12], [2.78, 1.93, 29.66], [0.07, 3.86, 29.66], [5.48, 5.81, 29.65], [4.11, 3.85, 28.21], [1.36, 3.88, 28.23], [0.02, 1.93, 26.8], [2.8, 3.87, 26.79], [2.81, 5.81, 26.76], [4.09, 3.77, 25.4], [4.16, 7.74, 45.27], [0.01, 5.8, 44.21], [2.97, 7.74, 43.99], [2.6, 1.93, 44.11], [1.29, 7.74, 42.65], [4.1, 7.73, 42.59], [2.78, 5.8, 41.15], [0.12, 7.74, 41.21], [5.47, 1.93, 41.2], [4.1, 7.73, 39.72], [1.34, 7.73, 39.78], [0.03, 5.81, 38.3], [2.86, 0.01, 38.3], [2.7, 1.93, 38.3], [1.34, 7.73, 36.83], [4.1, 7.73, 36.89], [2.79, 5.81, 35.41], [0.11, 0.01, 35.41], [5.46, 1.93, 35.42], [4.1, 7.73, 33.94], [1.34, 7.73, 34.01], [0.03, 5.81, 32.53], [2.86, 0.01, 32.53], [2.7, 1.93, 32.53], [1.35, 7.73, 31.06], [4.11, 7.74, 31.12], [2.78, 5.8, 29.66], [0.07, 7.73, 29.66], [5.5, 1.94, 29.65], [4.11, 0.02, 28.21], [1.36, 7.72, 28.23], [0.02, 5.8, 26.79], [2.8, 7.73, 26.79], [2.68, 1.94, 26.73], [4.09, 0.09, 25.4]], "relaxed_positions_A": [[3.78, 0.08, 6.57], [3.78, 3.79, 6.57], [2.92, 5.81, 7.43], [0.41, 1.94, 7.41], [5.37, 3.8, 7.61], [5.37, 0.08, 7.61], [5.37, 5.8, 7.59], [2.81, 1.94, 7.63], [1.53, 7.53, 8.68], [1.53, 4.08, 8.69], [4.35, 0.26, 9.2], [4.34, 3.6, 9.2], [0.09, 5.8, 10.14], [2.4, 1.93, 10.29], [2.76, 3.86, 10.29], [2.76, 0.01, 10.29], [3.11, 5.8, 10.27], [0.0, 1.93, 10.48], [1.26, 7.45, 11.55], [1.26, 4.16, 11.55], [4.0, 0.29, 11.83], [4.0, 3.58, 11.83], [2.73, 5.8, 12.95], [0.38, 1.94, 13.02], [0.0, 3.87, 13.07], [0.0, 0.0, 13.07], [5.13, 5.8, 13.11], [2.78, 1.94, 13.18], [1.51, 7.45, 14.3], [1.51, 4.16, 14.3], [4.27, 0.29, 14.56], [4.27, 3.58, 14.56], [0.03, 5.8, 15.69], [2.37, 1.94, 15.76], [2.76, 3.87, 15.8], [2.76, 0.0, 15.8], [3.14, 5.8, 15.84], [5.49, 1.94, 15.91], [1.25, 7.45, 17.04], [1.25, 4.16, 17.04], [4.0, 0.29, 17.3], [4.0, 3.58, 17.3], [2.73, 5.8, 18.42], [0.38, 1.94, 18.49], [0.0, 3.87, 18.54], [0.0, 0.0, 18.54], [5.13, 5.8, 18.58], [2.78, 1.94, 18.65], [1.49, 7.46, 19.79], [1.49, 4.15, 19.79], [4.25, 0.28, 20.01], [4.25, 3.59, 20.01], [0.04, 5.8, 21.2], [2.4, 1.93, 21.24], [2.77, 3.88, 21.26], [2.77, 7.73, 21.26], [3.13, 5.8, 21.32], [5.48, 1.93, 21.36], [1.31, 7.49, 22.56], [1.31, 4.12, 22.56], [4.04, 0.27, 22.72], [4.04, 3.6, 22.72], [2.75, 5.8, 23.95], [0.29, 1.93, 23.92], [5.5, 3.88, 23.99], [5.5, 7.73, 23.99], [5.2, 5.8, 23.9], [2.74, 1.93, 24.02], [1.47, 7.62, 25.31], [1.47, 3.99, 25.3], [4.16, 3.87, 45.26], [0.01, 1.93, 44.2], [2.97, 3.87, 43.98], [2.59, 5.8, 44.1], [1.28, 3.87, 42.64], [4.1, 3.86, 42.57], [2.78, 1.93, 41.14], [0.11, 3.87, 41.19], [5.47, 5.8, 41.18], [4.1, 3.86, 39.7], [1.34, 3.86, 39.77], [0.03, 1.94, 38.29], [2.86, 3.88, 38.29], [2.7, 5.8, 38.29], [1.34, 3.86, 36.82], [4.1, 3.86, 36.88], [2.79, 1.94, 35.4], [0.1, 3.88, 35.4], [5.46, 5.8, 35.41], [4.1, 3.86, 33.93], [1.34, 3.86, 34.0], [0.03, 1.94, 32.52], [2.86, 3.88, 32.52], [2.7, 5.8, 32.52], [1.35, 3.87, 31.05], [4.11, 3.87, 31.11], [2.78, 1.93, 29.65], [0.08, 3.86, 29.64], [5.49, 5.8, 29.64], [4.11, 3.85, 28.2], [1.36, 3.88, 28.22], [0.02, 1.93, 26.78], [2.8, 3.87, 26.77], [2.82, 5.8, 26.75], [4.11, 3.77, 25.38], [4.16, 7.74, 45.26], [0.01, 5.8, 44.2], [2.97, 7.74, 43.98], [2.59, 1.93, 44.1], [1.28, 7.74, 42.64], [4.1, 7.73, 42.57], [2.78, 5.8, 41.14], [0.11, 7.74, 41.19], [5.47, 1.93, 41.18], [4.1, 7.73, 39.7], [1.34, 7.73, 39.77], [0.03, 5.81, 38.29], [2.86, 0.01, 38.29], [2.7, 1.93, 38.29], [1.34, 7.73, 36.82], [4.1, 7.73, 36.88], [2.79, 5.81, 35.4], [0.1, 0.01, 35.4], [5.46, 1.93, 35.41], [4.1, 7.73, 33.93], [1.34, 7.73, 34.0], [0.03, 5.81, 32.52], [2.86, 0.01, 32.52], [2.7, 1.93, 32.52], [1.35, 7.73, 31.05], [4.11, 7.74, 31.11], [2.79, 5.8, 29.65], [0.08, 7.73, 29.64], [5.5, 1.93, 29.64], [4.12, 0.02, 28.2], [1.36, 7.73, 28.22], [0.02, 5.8, 26.77], [2.8, 7.73, 26.77], [2.68, 1.93, 26.72], [4.11, 0.09, 25.38]], "largest_force_eV_per_A": 0.036}, "notes_on_the_results": {"warnings": ["LaCrO₃'s bare levels, and so the dipole, are those of its partly filled plane, and may be far from a real surface's. So may the line-up, where the crystals hardly bond.", "The slab of BaTiO₃ carries a field, by which its levels are put 0.20 eV lower at the interface than in its middle. The values are less sure for that.", "In the slab of BaTiO₃, the elements' potentials have shifted from the bulk's by amounts that differ by 0.33 eV, and their mean places its edges.", "BaTiO₃'s bare levels, and so the dipole, are those of its partly filled plane, and may be far from a real surface's. So may the line-up, where the crystals hardly bond."]}, "run_times": ["structure search with the learned potential PET-MAD and D3 (140 atoms): 298 s on 16 vCPUs (Intel Xeon).", "r²SCAN+rVV10 potentials and edges of a bulk crystal in our DFT code, 2 runs (5 to 20 atoms): 7 to 41 s each on 16 vCPUs (Intel Xeon).", "HSE06 band edges of a bulk crystal in our DFT code, 2 runs (5 to 20 atoms): 14 to 23 s each on 16 vCPUs (AMD EPYC, Intel Xeon).", "r²SCAN+rVV10 relaxation of a slab in our DFT code, 5 runs (70 to 140 atoms): 56 to 1,277 s each on 16 vCPUs (AMD EPYC, Intel Xeon).", "r²SCAN+rVV10 single point of a slab in our DFT code, 5 runs (70 to 140 atoms): 90 to 791 s each on 16 vCPUs (AMD EPYC, Intel Xeon)."]}